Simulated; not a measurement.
{"material": "P6₃/mmc Ta₃AlC₂(0001) on F-43m GaN(111)A", "family": "metals on semiconductors and insulators", "design": {"substrate": "GaN F-43m", "film": "Ta3AlC2", "fit": 1}, "method": "One abrupt interface between two stoichiometric slabs in vacuum, at 0 K, with the film strained to the substrate. Each crystal was relaxed beforehand in r²SCAN+rVV10 in VASP. The learned potential PET-MAD ranked its faces and endings, and with D3 chose the arrangement, and but for a ferromagnet set the film's thinning and inner displacements and each slab's far face, which DFT holds as they are. r²SCAN+rVV10 in our DFT code (PAW, 480 eV, dipole correction) relaxed up to 6 Å on each side of the interface, and the same atoms of each slab alone, for up to three pairs of endings. The values are those of the pair with the highest work of separation less what its two cuts cost in the potential. Band edges are those of the unstrained bulk crystals in HSE06, plus any spin–orbit shift from r²SCAN in VASP, lined up by the atoms' potentials in each slab's middle, and followed to the interface along any field there.", "check_against_measurements": {"summary": "The barriers were compared with published measurements on 249 pairs, whatever face was measured and with a pair's two barriers related by its measured gap, and were 0.45 eV off for electrons and 0.53 for holes (root mean square), with the largest misses on wide gaps. Their differences between two substrates under one metal beat predicting none, though for electrons only narrowly without the gaps of over 5 eV, but those between two metals on one substrate didn't: they were 0.44 eV off against 0.38, though 70% of those measured at 0.2 eV or more had the right sign. The works were compared with those of 62 pairs, mostly from liquid drops on ceramics or glass and then raised by 28% (the median by which the solid metals' calculated surface energies exceed their liquids' measured surface tensions), and were 0.76 J/m² too high on average, most of all on nitrides, SiC and diamond, and their differences were worse than predicting none (1.04 against 0.54 J/m²). The dipole is unchecked. Where two metals' barriers were calculated to differ by 0.65 eV or more, the measured difference was typically a third of that, so a ranking of metals is the calculation's, and may not hold in real contacts. The 25 electron barriers that were calculated at 0.6 eV or less, with 1.5 eV or more for holes, were 0.5 eV too low on average. About a fifth of the library was added after this comparison: most of its magnets, ordered alloys and semimetals, every crystal of over 24 atoms, and those with Pr, Nd or a noble gas. Eleven electron barriers with those metals, seven of them Cr's, were then 0.77 eV off, or 0.43 without Cr on BN, which was 2.2 eV too low. Three more were stopped unfinished.", "properties": {"electron barrier": {"bar": "missed, with an error in a change of substrate of 0.63 eV, against a bar of 0.40 and 1.31 for predicting no change", "least_change_taken_as_resolved": "0.65 eV"}, "hole barrier": {"bar": "missed, with an error in a change of substrate of 0.80 eV, against a bar of 0.40 and 1.71 for predicting no change", "least_change_taken_as_resolved": "0.8 eV"}}, "failed": {"a barrier's change between two metals on one substrate": "an error of 0.44 eV, against a bar of 0.40 and 0.38 for predicting no change", "work of separation": "an error in a change of 1.04 J/m², against a bar of 0.45 and 0.54 for predicting no change"}}, "known_limit": "Against measurements of liquid metals on crystals with a gap, this method's works of separation did worse than predicting no change. They are those of ideal, clean faces, and can be many times the measured ones, above all on diamond, SiC and nitrides. Where a line on other endings gives only their values, their warnings weren't printed. Such an ending may have a field, charge in its bands, next to no gap or rearranged atoms, as about half of those in a test of junctions did. Our DFT code often warns that a k-mesh, which is shifted off Γ, lacks the crystal's symmetry. For 107 bulk crystals with that warning, the HSE06 gaps were within 0.1 eV of VASP's. Its effect on the slabs is untested.", "warnings": ["Nothing tests whether the two crystals would react, or whether this interface could be grown. Other faces, endings or oxygen contents can give very different values."], "caution": "Some of these results are doubtful; see the notes after them.", "substrate": {"formula": "GaN", "space_group": "F-43m", "lattice_lengths_A": [4.497, 4.497, 4.497], "face": "(111)A", "cells_in_the_ending": 4, "outer_planes_before_relaxing": "N, Ga₄ at 1.9 Å, N₄ at 2.6 Å", "hse06_gap_eV": 3.0, "spin_orbit_coupling_included": true, "bare_ionisation_energy_eV": 7.6, "bare_electron_affinity_eV": 4.59}, "film": {"formula": "Ta3AlC2", "space_group": "P6_3/mmc", "lattice_lengths_A": [3.081, 3.081, 19.154], "face": "(0001)", "cells_in_the_ending": 1, "outer_planes_before_relaxing": "Ta, C at 1.3 Å, Ta at 2.6 Å", "bare_work_function_eV": 5.0}, "fit": "4 cells of Ta₃AlC₂(0001) on 4 of GaN(111)A, with [2-1-10] along [10-1], in 35.0 Å² and 120 atoms; the film is strained by +3.2% and +3.2% in the plane and −3.0% along its normal", "values": {"electron_barrier_eV": 0.83, "hole_barrier_eV": 2.17, "work_of_separation_J_per_m2": 4.57, "shortest_distance_across_A": 2.07, "interface_dipole_eV": -0.42}, "standard_errors": {"electron_barrier_eV": 0.08, "hole_barrier_eV": 0.08}, "definitions": {"electron_barrier_eV": "The substrate's conduction edge less the Fermi level.", "hole_barrier_eV": "The Fermi level less the substrate's valence edge.", "work_of_separation_J_per_m2": "The energy to part the interface into two relaxed slabs, with the film still strained.", "shortest_distance_across_A": "The shortest distance between an atom of the substrate and one of the film.", "interface_dipole_eV": "How far joining raises the film's levels against the substrate's, from where a common vacuum level puts them.", "standard_errors": "Rough allowances for tied endings, a field in a slab or charge in r²SCAN's bands. They aren't statistical, and leave out the method's own error."}, "search": ["the learned potential PET-MAD, with D3's dispersion, relaxed 64 placings of 4 pairs of endings, and has a work of separation of 4.87 J/m² for this one", "GaN(111)A is made neutral by a partly filled outer plane, and ends, before relaxing and in 4 cells of its face, in N, Ga₄ at 1.9 Å, N₄ at 2.6 Å", "Ta₃AlC₂ ends, before relaxing and in one cell of its face, in Ta, C at 1.3 Å, Ta at 2.6 Å"], "other_endings": ["in the same DFT with Ta₃AlC₂ ending in Al, Ta at 2.2 Å, which ranks 0.96 J/m² behind: electron barrier 1.21 eV, hole barrier 1.79 eV, dipole −1.55 eV and work of separation 3.61 J/m²", "in the same DFT with GaN ending in Ga₃, N₄ at 0.6 Å, Ga₄ at 2.6 Å, which ranks 1.13 J/m² behind: electron barrier 0.65 eV, hole barrier 2.35 eV, dipole +1.91 eV and work of separation 3.83 J/m²"], "bonding": "shortest distance across 2.07 Å (Ta–N, the film's atom first); contacts within 1.17 times their covalent radii and 0.7 Å of both atoms' shortest: Ta–N 8.6 per nm² at 2.07 Å, Ta–Ga 8.6 per nm² at 3.11 Å", "structure": {"cell_A": [[6.359, 0.0, 0.0], [-3.18, 5.507, 0.0], [0.0, 0.0, 53.76]], "symbols": "N N N Ga Ga Ga Ga N N N N Ga Ga Ga Ga N N N N Ga Ga Ga Ga N N N N Ga Ga Ga Ga N N N N Ga Ga Ga Ga N N N N Ga Ga Ga Ga N N N N Ga Ga Ga Ga N N N N Ga Ga Ga Ga N N N N Ga Ga Ga Ga N Al Ta C Ta C Ta Al Ta C Ta C Ta Al Ta C Ta C Ta Al Ta C Ta C Ta Al Ta C Ta C Ta Al Ta C Ta C Ta Al Ta C Ta C Ta Al Ta C Ta C Ta", "substrate_atoms": 72, "positions_from_the_learned_potential_A": [[4.75, 2.77, 6.71], [3.18, 5.47, 6.71], [1.62, 2.77, 6.71], [0.0, 3.42, 7.33], [1.38, 1.04, 7.33], [3.18, 3.67, 7.26], [4.99, 1.04, 7.33], [0.0, 3.69, 9.26], [1.61, 0.91, 9.26], [3.18, 3.67, 9.28], [4.75, 0.91, 9.26], [1.61, 4.58, 9.9], [3.18, 1.86, 9.9], [-1.61, 4.58, 9.9], [0.0, 1.84, 9.93], [1.59, 4.59, 11.85], [3.18, 1.84, 11.85], [-1.59, 4.59, 11.85], [-0.0, 1.84, 11.85], [0.0, 0.0, 12.5], [-1.59, 2.75, 12.5], [-0.0, 5.51, 12.5], [1.59, 2.75, 12.5], [0.0, 0.0, 14.45], [-1.59, 2.75, 14.45], [-0.0, 5.51, 14.45], [1.59, 2.75, 14.45], [1.59, 0.92, 15.09], [-0.0, 3.67, 15.09], [4.77, 0.92, 15.09], [3.18, 3.67, 15.09], [1.59, 0.92, 17.04], [-0.0, 3.67, 17.04], [4.77, 0.92, 17.04], [3.18, 3.67, 17.04], [3.18, 1.84, 17.69], [1.59, 4.59, 17.69], [0.0, 1.84, 17.69], [-1.59, 4.59, 17.69], [3.18, 1.84, 19.64], [1.59, 4.59, 19.64], [0.0, 1.84, 19.64], [-1.59, 4.59, 19.64], [-1.59, 2.75, 20.29], [-0.0, 0.0, 20.29], [1.59, 2.75, 20.29], [3.18, 0.0, 20.29], [-1.59, 2.75, 22.23], [-0.0, 0.0, 22.23], [1.59, 2.75, 22.23], [3.18, 0.0, 22.23], [-0.0, 3.67, 22.88], [1.59, 0.92, 22.88], [3.18, 3.67, 22.88], [4.77, 0.92, 22.88], [-0.01, 3.67, 24.84], [1.59, 0.91, 24.84], [3.18, 3.67, 24.84], [4.77, 0.92, 24.81], [1.59, 4.61, 25.45], [3.19, 1.83, 25.45], [-1.59, 4.59, 25.51], [-0.02, 1.83, 25.45], [1.58, 4.62, 27.4], [3.2, 1.82, 27.4], [-1.6, 4.59, 27.49], [-0.04, 1.82, 27.4], [6.34, 0.0, 28.19], [4.76, 2.74, 28.19], [3.18, 0.0, 28.19], [1.58, 2.75, 27.82], [1.58, 2.75, 29.68], [4.76, 2.74, 47.05], [-0.02, 1.83, 44.9], [4.76, 0.91, 43.72], [4.76, 2.75, 42.43], [-0.01, 1.83, 41.15], [4.76, 0.91, 39.96], [4.76, 2.75, 37.78], [4.76, 0.91, 35.61], [-0.01, 1.83, 34.45], [4.76, 2.72, 33.14], [4.76, 0.91, 31.87], [0.0, 1.84, 30.68], [1.58, 2.74, 47.05], [3.16, 1.83, 44.9], [1.58, 0.91, 43.72], [1.58, 2.75, 42.43], [3.17, 1.83, 41.15], [1.58, 0.91, 39.96], [1.58, 2.75, 37.78], [1.58, 0.91, 35.61], [3.17, 1.83, 34.45], [1.58, 2.75, 33.18], [1.58, 0.91, 31.87], [3.15, 1.85, 30.68], [3.17, 5.5, 47.05], [-1.61, 4.59, 44.9], [3.17, 3.67, 43.72], [3.17, 5.5, 42.43], [-1.6, 4.58, 41.15], [3.17, 3.67, 39.96], [3.17, 5.5, 37.78], [3.17, 3.67, 35.61], [-1.6, 4.59, 34.43], [6.32, 0.01, 33.14], [3.17, 3.67, 31.87], [-1.6, 4.59, 30.69], [-0.01, 5.5, 47.05], [1.57, 4.59, 44.9], [-0.01, 3.67, 43.72], [-0.01, 5.5, 42.43], [1.58, 4.58, 41.15], [-0.01, 3.67, 39.96], [-0.01, 5.5, 37.78], [-0.01, 3.67, 35.61], [1.58, 4.58, 34.45], [3.2, 0.01, 33.14], [-0.01, 3.67, 31.87], [1.57, 4.57, 30.68]], "relaxed_positions_A": [[4.75, 2.77, 6.71], [3.18, 5.47, 6.71], [1.62, 2.77, 6.71], [0.0, 3.42, 7.33], [1.38, 1.04, 7.33], [3.18, 3.67, 7.26], [4.99, 1.04, 7.33], [0.0, 3.69, 9.26], [1.61, 0.91, 9.26], [3.18, 3.67, 9.28], [4.75, 0.91, 9.26], [1.61, 4.58, 9.9], [3.18, 1.86, 9.9], [-1.61, 4.58, 9.9], [0.0, 1.84, 9.93], [1.59, 4.59, 11.85], [3.18, 1.84, 11.85], [-1.59, 4.59, 11.85], [0.0, 1.84, 11.85], [0.0, 0.0, 12.5], [-1.59, 2.75, 12.5], [0.0, 5.51, 12.5], [1.59, 2.75, 12.5], [0.0, 0.0, 14.45], [-1.59, 2.75, 14.45], [0.0, 5.51, 14.45], [1.59, 2.75, 14.45], [1.59, 0.92, 15.09], [0.0, 3.67, 15.09], [4.77, 0.92, 15.09], [3.18, 3.67, 15.09], [1.59, 0.92, 17.04], [0.0, 3.67, 17.04], [4.77, 0.92, 17.04], [3.18, 3.67, 17.04], [3.18, 1.84, 17.69], [1.59, 4.59, 17.69], [0.0, 1.84, 17.69], [-1.59, 4.59, 17.69], [3.18, 1.84, 19.64], [1.59, 4.59, 19.64], [0.0, 1.84, 19.64], [-1.59, 4.59, 19.64], [-1.59, 2.75, 20.29], [0.0, 0.0, 20.29], [1.59, 2.75, 20.29], [3.18, 0.0, 20.29], [-1.59, 2.75, 22.23], [0.0, 0.0, 22.23], [1.59, 2.75, 22.23], [3.18, 0.0, 22.23], [0.0, 3.67, 22.88], [1.59, 0.92, 22.88], [3.18, 3.67, 22.88], [4.77, 0.92, 22.88], [-0.0, 3.67, 24.84], [1.59, 0.91, 24.84], [3.18, 3.67, 24.84], [4.77, 0.92, 24.8], [1.59, 4.61, 25.46], [3.2, 1.82, 25.46], [-1.59, 4.59, 25.52], [-0.02, 1.82, 25.46], [1.59, 4.63, 27.4], [3.22, 1.81, 27.4], [-1.59, 4.59, 27.5], [-0.04, 1.81, 27.4], [6.35, 0.01, 28.2], [4.77, 2.74, 28.2], [3.19, 0.0, 28.2], [1.59, 2.75, 27.81], [1.58, 2.76, 29.68], [4.78, 2.74, 47.11], [0.0, 1.83, 44.96], [4.77, 0.91, 43.78], [4.77, 2.75, 42.49], [0.01, 1.83, 41.21], [4.77, 0.91, 40.03], [4.78, 2.75, 37.84], [4.77, 0.91, 35.67], [0.0, 1.84, 34.46], [4.77, 2.74, 33.16], [4.77, 0.92, 31.91], [0.01, 1.85, 30.67], [1.6, 2.74, 47.11], [3.18, 1.83, 44.96], [1.59, 0.91, 43.78], [1.59, 2.75, 42.49], [3.18, 1.83, 41.21], [1.59, 0.91, 40.03], [1.6, 2.75, 37.84], [1.59, 0.91, 35.67], [3.18, 1.84, 34.46], [1.59, 2.75, 33.17], [1.59, 0.91, 31.88], [3.16, 1.85, 30.67], [3.19, 5.5, 47.11], [-1.59, 4.59, 44.96], [3.18, 3.67, 43.78], [3.18, 5.5, 42.49], [-1.58, 4.58, 41.21], [3.18, 3.67, 40.03], [3.19, 5.5, 37.84], [3.18, 3.67, 35.67], [-1.59, 4.59, 34.48], [6.35, 0.0, 33.16], [3.18, 3.67, 31.88], [-1.6, 4.59, 30.7], [0.01, 5.5, 47.11], [1.59, 4.59, 44.96], [0.0, 3.67, 43.78], [0.01, 5.5, 42.49], [1.6, 4.58, 41.21], [0.01, 3.67, 40.03], [0.01, 5.5, 37.84], [0.0, 3.67, 35.67], [1.59, 4.59, 34.46], [3.19, 0.0, 33.16], [-0.01, 3.67, 31.88], [1.58, 4.57, 30.67]], "largest_force_eV_per_A": 0.061}, "notes_on_the_results": {"warnings": ["The slab of GaN carries a field, by which its levels are put 0.54 eV lower at the interface than in its middle. The values are less sure for that.", "Alone, the slab of GaN has states deep in its gap, as a face that isn't fully reconstructed does. Its bare levels, the dipole and the work may therefore be far from a real surface's."]}, "run_times": ["structure search with the learned potential PET-MAD and D3 (120 atoms): 303 s on 16 vCPUs (AMD EPYC).", "r²SCAN+rVV10 potentials and edges of a bulk crystal in our DFT code (2 atoms): 6 s on 16 vCPUs (AMD EPYC).", "HSE06 band edges of a bulk crystal in our DFT code (2 atoms): 4 s on 16 vCPUs (AMD EPYC).", "r²SCAN+rVV10 relaxation of a slab in our DFT code, 8 runs (48 to 120 atoms): 65 to 1,570 s each on 16 vCPUs (AMD EPYC, Intel Xeon).", "r²SCAN+rVV10 single point of a slab in our DFT code, 7 runs (48 to 120 atoms): 23 to 560 s each on 16 vCPUs (AMD EPYC, Intel Xeon)."]}